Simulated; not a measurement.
{"formula": "Fr2KGa9", "space_group": "I-4m2", "property": "band gap", "method": {"name": "HSE06, without phonons or spin–orbit coupling, but for the values that name the coupling", "program": "dft", "known_error": "In our tests on 27 semiconductors to which it gave under 1 eV, HSE06 missed the measured gap by 0.2 eV on average."}, "notes": ["HSE06's band edges were sought on its k-mesh, at points where the ground state's bands lie at or near their edges, and where its own levels pointed to a narrower gap. So a place that symmetry doesn't fix is usually taken from those bands, and is only rough.", "The change that spin–orbit coupling makes to the gap is from HSE06 made self-consistent with it.", "Coordinates of k are in the reciprocal axes of the conventional cell.", "The remaining notes are on the crystal's structure and ground state.", "Nearly all the compounds of Fr from which the hull is built are copies of like elements' compounds, so a missing competing phase is likelier than usual."], "structure": {"cell": {"a": 6.422, "c": 15.047}, "sites": [["Fr", "4e", 0, 0, 0.1248], ["K", "2c", 0, 0.5, 0.25], ["Ga", "2d", 0, 0.5, 0.75], ["Ga", "8i", 0.1917, 0, 0.3604], ["Ga", "8i", 0.2914, 0, 0.5262]], "relaxed_in": "r²SCAN", "starting_structure": "a guess, made by putting other elements into another crystal's structure, with its cell estimated from like compounds, by learned potentials and a fit to DFT's volumes"}, "values": {"band_gap_eV": 0.51, "gap_type": "indirect", "valence_top_at": "near k = (0.36, 0.36, 0)", "conduction_bottom_at": "near k = (0.38, 0.38, 1)", "least_direct_gap_eV": 0.71, "least_direct_gap_at": "near k = (0.37, 0.37, 1)", "band_gap_with_spin_orbit_eV": 0.5, "least_direct_gap_with_spin_orbit_eV": 0.69}, "ground_state": {"method": "r²SCAN", "program": "dft", "energy_above_hull_meV_per_atom": 0, "band_gap_eV": 0.34, "band_gap_with_spin_orbit_eV": 0.33, "magnetic_order": "none"}, "notes_on_the_results": {"notes": ["At their nearest, the two edges' k-points lie 0.26 Å⁻¹ apart."]}, "run_times": {"this_property": ["HSE06 single point with band energies (12 atoms, 75 k-points, bands at 12 k-points): 35 s on 32 vCPUs (Intel Xeon).", "HSE06 single point with band energies (12 atoms, 16 k-points, bands at 3 k-points): 25 s on 16 vCPUs (Intel Xeon).", "HSE06+SOC single point with band energies (12 atoms, 16 k-points, bands at 3 k-points): 7.9 min on 32 vCPUs (Intel Xeon).", "Together these used 4.6 vCPU-hours."]}}